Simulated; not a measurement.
{"title": "Electromigration barriers: the Lu interstitial in LuSi", "crystal": {"formula": "LuSi", "structure": "CrB type", "space group": "Cmcm (63)", "r²SCAN conventional cell's edges in Å, and its angles": [4.135, 10.232, 3.748, 90.0, 90.0, 90.0]}, "method": "Plane-wave PAW DFT in our DFT code, in a periodic cell of 96 sites, at the perfect crystal's lattice at 0 K, with no spin–orbit coupling or zero-point energy. The learned potential PET-MAD proposed the starting structures, and gives none of the values. Structures and vibrations are r²SCAN's, without spin, with 0.25 eV of Gaussian smearing and k-points about 0.24 Å⁻¹ apart. Energies are single points on an interpolated mesh that is three times as fine, extrapolated from 0.15 eV of smearing to none, each with a search for lower electronic and magnetic states at 0.41 Å⁻¹. PBEsol and RPBE take those structures, scaled to their own volumes of the crystal. The smooth cutoff's middle is 360 eV in r²SCAN and 360 eV in the others. Each energy is corrected to zero pressure, by r²SCAN's stress and bulk modulus. The vibrations of form 2, the saddle of hop 3, the saddle of hop 4 and the saddle of hop 5 were run separately, in 40 minutes on an H100, and aren't among its listed runs.", "lab_check": "This method missed its lab check. The main method differed from the measured values of 12 energies of vacancies' formation and migration by 12% on average; 5 elements' activation energies of self-diffusion by 3% on average; 5 elements' diffusion coefficients at high temperatures by a factor of 6.9 on average (all too low); 7 tracers' activation energies in compounds by 27% on average (5 too high); and 4 tracers' diffusion coefficients in compounds by a factor of 110 on average (all too low). Those are in Al, Co, Cu, Mo, MoSi2, Ni2Si, Ni3Al, NiAl, TiAl and W, and we found no firm value for Ru, Rh or Ir. Only the compounds' tracers were outside our limits. Compounds were taken as exactly stoichiometric, though a slight excess of one element can move their energies by more than these misses.", "our_tests": "In r²SCAN, in five or six crystals of high symmetry, cells of over twice the size moved 24 single defects' formation energies by 2% on average (0.13 eV at most), and 10 vacancies' barriers by 2% (0.08 eV). One of those cells' 9 searches for an interstitial missed its lowest form, by 0.2 eV. Denser k-points moved such energies by under 1% on average, and prefactors by up to threefold. A second search, on another potential, repeated 20 of 20 defects' barriers, and VASP's single points differed on 13 by under 1% on average (0.04 eV at most). A search can still miss a lower form or route. ", "about": "As this defect travels it carries 1 Lu atom with it. A migration barrier is the highest saddle of the lowest route found on which the defect advances without end, over the lowest form that has the same atoms, which needn't lie on that route. How much it carries depends on its number too, so the activation energy adds its formation energy, with atoms taken from or given to the bulk. That is an effective energy at 300 °C, with the chemical potentials that the bulk's single defects set at the exact composition. Rates are from classical harmonic transition-state theory, with the forms in equilibrium with each other, and are poor for barriers under about 0.15 eV. All methods use r²SCAN's vibrations of all the free atoms, in which any mode under 1.0 THz counts as that, but for a saddle's unstable one. Diffusion is that of a walk on the listed hops. A hop with no prefactor of its own takes that of r²SCAN's limiting one, and a form with no vibrations of its own takes the entropy of r²SCAN's lowest. The walk's count of parallel paths can be threefold off. The temperatures stand for a working chip, an accelerated test and the hottest step in making its wiring, at zero pressure. The current's force isn't calculated here. Lengths are in Å, volumes in Å³, charges in e and moments in μB. Bader charges are rough, and are left out where the program found their basins unstable. In r²SCAN the Lu interstitial rests at 0 K as Lu on Si's site and Si interstitial, which is 0.11 eV lower, and its barrier counts from there.", "search": {"about": "The potential tried the extra atom's hops, alone and in exchange with a neighbour. The defect could have at most two further misplaced atoms or empty sites, within about 5 Å. It sought no saddle over 7 eV. r²SCAN screened the likely hops by single points, and refined the lowest routes by climbing-image elastic bands.", "on the potential": {"forms": 7, "elastic bands": 262}, "in r²SCAN": {"single points": 21, "relaxations": 5, "elastic bands": 6}}, "effective formation energy of its lowest form, eV": {"r²SCAN": 6.66, "PBEsol": 6.39, "RPBE": 6.15, "spread": "0.51 eV, or 8% of their mean size"}, "binding energy of form 1 against its parts far apart (Lu on Si's site and Si interstitial), in eV, positive if bound": {"r²SCAN": 1.4, "PBEsol": 1.28, "RPBE": 1.32}, "supercell": [[-8.2702, 10.2317, 0.0], [8.2702, 10.2317, 0.0], [8.2702, 0.0, -11.2452]], "perfect crystal, in r²SCAN": {"Si": {"mean Bader charge": -1.46, "mean Bader volume": 24.0}, "Lu": {"mean Bader charge": 1.46, "mean Bader volume": 15.6}}, "forms, with energies over each method's lowest": [{"form": 1, "energy, eV": {"r²SCAN": 0.0, "PBEsol": 0.0, "RPBE": 0.0}, "in r²SCAN": {"parts": [{"part": "Lu on Si's site", "neighbours": {"Si": "2 at 2.69, 1 at 2.72", "Lu": "2 at 2.98, 1 at 3.00, 2 at 3.14, 1 at 3.17, 1 at 3.25"}, "Bader charge": 0.65, "Bader volume": 19.4}, {"part": "Si interstitial", "neighbours": {"Si": "2 at 2.45, 1 at 2.88", "Lu": "4 at 2.56, 1 at 2.72"}, "Bader charge": -1.34, "Bader volume": 19.5}], "the parts' distances from each other, from an antisite's lattice site": [2.78], "structure": {"elements, in order": "Si48Lu49", "positions": [[-2.079, 11.0833, -2.8793], [6.1706, 9.466, -8.4327], [6.1912, 11.0838, -10.2398], [8.2613, 14.5671, -8.4137], [8.2678, 16.1521, -10.3045], [8.2751, 4.2796, -8.4252], [8.3016, 5.9015, -10.3177], [2.1409, 9.4498, -4.7461], [2.0731, 11.0788, -6.5639], [2.099, 9.3842, -0.9369], [2.0828, 11.018, -2.8172], [10.4113, 9.45, -8.3731], [10.3532, 11.0181, -10.3021], [4.1064, 14.517, -4.699], [4.1423, 16.1527, -6.5439], [4.0453, 14.4714, -0.9372], [4.0602, 16.0838, -2.8631], [4.1065, 4.2854, -8.4206], [4.0602, 5.8523, -10.2563], [2.0242, 9.446, -8.3862], [2.0569, 11.0376, -10.2909], [4.1483, 4.3213, -4.709], [4.1424, 5.921, -6.5757], [4.1825, 4.2946, -0.9373], [4.1932, 5.9127, -2.8504], [4.1482, 14.553, -8.4107], [4.1932, 16.1444, -10.2692], [6.2078, 9.4316, -4.6806], [6.1993, 11.0571, -6.5123], [6.2161, 9.4309, -0.9371], [6.2065, 11.0229, -2.7977], [6.2079, 19.6633, -8.4387], [14.4766, 11.0228, -10.3216], [0.0048, 4.2796, -4.6944], [8.263, 16.1566, -6.5305], [0.0205, 4.2786, -0.9373], [0.0314, 5.9013, -2.8021], [-0.0089, 14.5671, -4.706], [8.263, 5.925, -6.5891], [-0.0123, 14.5376, -0.9372], [-0.0024, 16.152, -2.8152], [10.2946, 9.4459, -4.7332], [10.3434, 11.0789, -6.5554], [-6.177, 9.4364, -0.9371], [2.0571, 0.8059, -2.8286], [-2.0994, 9.4658, -4.6868], [-2.0709, 11.0571, -6.6071], [-0.0679, 7.4929, -0.937], [-2.2941, 6.234, -0.9369], [-2.0547, 13.9277, -2.8366], [6.1921, 6.567, -8.5022], [6.2155, 13.9278, -10.2831], [8.2679, 11.6962, -8.3865], [8.2816, 19.0285, -10.3084], [-0.0078, 11.6678, -8.4383], [8.3775, 8.885, -10.0463], [2.0867, 6.5555, -4.6904], [2.0621, 13.92, -6.5684], [2.2853, 6.4842, -0.9372], [2.0219, 13.8786, -2.8282], [10.3569, 6.5555, -8.4292], [10.2922, 13.8788, -10.2914], [4.1478, 11.6676, -4.6826], [4.1558, 19.0321, -6.5426], [4.1402, 11.6598, -0.9371], [-4.2834, 8.7513, -2.9722], [12.4181, 11.6677, -8.4367], [3.9866, 8.7515, -10.1471], [2.0425, 6.5553, -8.4139], [10.3571, 3.683, -10.3034], [4.1286, 1.4648, -4.7225], [4.1557, 8.8005, -6.5767], [-4.1697, 11.6888, -0.937], [4.1533, 8.7954, -2.8108], [4.1285, 11.6965, -8.397], [12.4236, 8.7953, -10.3085], [6.2174, 6.5675, -4.7055], [6.2014, 13.925, -6.524], [-2.0552, 16.7842, -0.9372], [6.1941, 13.8916, -2.8272], [6.2174, 16.7992, -8.4141], [6.1942, 3.6599, -10.2924], [8.2625, 11.6678, -4.6811], [-0.0175, 8.8057, -6.5455], [0.0113, 1.4292, -0.9372], [0.1073, 8.8848, -3.0724], [-0.0023, 11.6961, -4.7328], [8.2528, 8.8058, -6.574], [0.0048, 11.6511, -0.937], [8.2817, 8.7968, -2.8109], [2.0426, 16.7869, -4.7056], [2.0622, 3.6884, -6.5513], [2.0711, 16.781, -0.9372], [2.0869, 3.683, -2.8163], [6.192, 16.7986, -4.6174], [6.2015, 3.6934, -6.5957], [-2.1636, 9.2295, -0.9366]]}}}, {"form": 2, "energy, eV": {"r²SCAN": 0.11, "PBEsol": 0.05, "RPBE": 0.56}, "in r²SCAN": {"parts": [{"part": "Lu interstitial", "neighbours": {"Lu": "2 at 2.57, 2 at 2.68", "Si": "4 at 2.67"}}], "its vibrations' entropy over form 1's, with thermal expansion, in k": -2.9}}, {"form": 3, "energy, eV": {"r²SCAN": 0.29, "PBEsol": 0.28, "RPBE": 0.28}, "in r²SCAN": {"parts": ["Lu on Si's site", {"part": "Si interstitial", "neighbours": {"Si": "1 at 2.39, 1 at 2.79, 2 at 3.01", "Lu": "2 at 2.52, 1 at 2.56, 1 at 2.58, 1 at 2.60"}}], "the parts' distances from each other, from an antisite's lattice site": [2.28]}}], "hops, with energies likewise": [{"hop": 1, "from form": 2, "to form": 2, "moves": ["Lu goes 2.28 Å, from Lu's site to off the sites", "Lu goes 2.28 Å, from off the sites to Lu's site"], "saddle, eV": {"r²SCAN": 0.99, "PBEsol": 0.93, "RPBE": 1.22}, "r²SCAN Vineyard prefactor from form 1, THz": 2.1}, {"hop": 2, "from form": 2, "to form": 2, "moves": ["Lu goes 1.89 Å, from Lu's site to off the sites", "Lu goes 1.89 Å, from off the sites to Lu's site"], "saddle, eV": {"r²SCAN": 1.29, "PBEsol": 1.18, "RPBE": 1.54}, "r²SCAN Vineyard prefactor from form 1, THz": 1.8}, {"hop": 3, "from form": 2, "to form": 2, "moves": ["Lu goes 2.8 Å along about ⟨10-1⟩"], "saddle, eV": {"r²SCAN": 1.46, "PBEsol": 1.41, "RPBE": 1.7}, "r²SCAN Vineyard prefactor from form 1, THz": 11.0}, {"hop": 4, "from form": 2, "to form": 3, "moves": ["Lu goes 2.33 Å, from Lu's site to Si's site", "Si goes 2.25 Å, from Si's site to off the sites", "Lu goes 2.0 Å, from off the sites to Lu's site"], "saddle, eV": {"r²SCAN": 1.6, "PBEsol": 1.61, "RPBE": 1.74}, "r²SCAN Vineyard prefactor from form 1, THz": 15.0}, {"hop": 5, "from form": 2, "to form": 2, "moves": ["Lu goes 2.82 Å along about ⟨01-1⟩, from Lu's site to Lu's site", "Lu goes 2.07 Å, from off the sites to Lu's site", "Lu goes 2.07 Å, from Lu's site to off the sites"], "saddle, eV": {"r²SCAN": 1.73, "PBEsol": 1.72, "RPBE": 1.86}, "r²SCAN Vineyard prefactor from form 1, THz": 9.5, "note": "To within 0.15 Å, its saddle is also that of hop 6, and they share its rate in the diffusion."}, {"hop": 6, "from form": 3, "to form": 2, "moves": ["Lu goes 3.08 Å along about ⟨210⟩, from Si's site to Lu's site", "Si goes 2.3 Å, from off the sites to Si's site", "Lu goes 2.18 Å, from Lu's site to off the sites"], "saddle, eV": {"r²SCAN": 1.73, "PBEsol": 1.72, "RPBE": 1.86}, "r²SCAN Vineyard prefactor from form 1, THz": 9.5, "note": "To within 0.15 Å, its saddle is also that of hop 5, and they share its rate in the diffusion."}], "directions": {"along a": {"the hops in one period of r²SCAN's route, each in some orientation and sense": [1], "limiting hop": {"r²SCAN": 1, "PBEsol": 1, "RPBE": 1}, "migration barrier, eV": {"r²SCAN": 0.99, "PBEsol": 0.93, "RPBE": 1.22, "spread": "0.29 eV, or 28% of their mean size"}, "form 1 isn't on this route, whose barrier from its own lowest form is, in eV": {"r²SCAN": 0.87, "PBEsol": 0.88, "RPBE": 0.66}, "activation energy, with its formation, eV": {"r²SCAN": 7.65, "PBEsol": 7.32, "RPBE": 7.37, "spread": "0.33 eV, or 4% of their mean size"}, "r²SCAN migration volume": -4.0, "rates": {"r²SCAN unstable mode, i THz": 1.0, "r²SCAN Vineyard prefactor from form 1, in the fixed cell, THz": 2.1, "prefactor with thermal expansion, as used, THz": 0.83, "log10 of the passages over one such saddle each way, per second, over the number of defects in the lowest form": {"100 °C": {"r²SCAN": -1.4, "PBEsol": -0.6, "RPBE": -4.6, "spread": 4.0}, "300 °C": {"r²SCAN": 3.2, "PBEsol": 3.7, "RPBE": 1.2, "spread": 2.5}, "400 °C": {"r²SCAN": 4.5, "PBEsol": 5.0, "RPBE": 2.8, "spread": 2.2}}}, "log10 of the defect's own diffusion coefficient at 300 °C, in cm²/s": {"r²SCAN": -11.8, "PBEsol": -11.3, "RPBE": -13.9}, "limiting saddle, in r²SCAN": {"moving atoms": [{"element": "Lu", "off the straight line": 0.15, "neighbours": {"Lu": "1 at 2.40, 2 at 2.94, 1 at 3.08", "Si": "2 at 2.54, 1 at 2.81, 1 at 2.83"}, "Bader charge": 0.66, "Bader volume": 17.2}, {"element": "Lu", "off the straight line": 0.15, "neighbours": {"Lu": "1 at 2.40, 2 at 2.94, 1 at 3.08", "Si": "2 at 2.54, 1 at 2.81, 1 at 2.83"}, "Bader charge": 0.66, "Bader volume": 17.2}], "structure": {"elements, in order": "Si48Lu49", "positions": [[-1.8503, 9.5182, -1.0947], [-2.0557, 11.1023, -2.8364], [6.42, 9.5182, -8.2765], [6.3363, 11.07, -10.3081], [8.2643, 14.5512, -8.4414], [8.2614, 16.1789, -10.3081], [8.2762, 4.3195, -8.4413], [8.2791, 5.947, -10.3081], [2.0885, 9.4323, -4.7328], [2.0558, 11.1021, -6.5346], [2.1115, 9.4192, -0.9646], [2.0933, 11.0134, -2.8397], [10.3818, 9.4192, -8.4065], [10.3775, 11.0408, -10.3082], [4.1352, 14.5357, -4.6931], [4.1351, 16.128, -6.5632], [4.1352, 14.5217, -0.9552], [4.1351, 16.1339, -2.8363], [4.1351, 4.2899, -8.4158], [4.135, 5.8761, -10.3081], [1.8501, 9.5185, -8.2765], [1.934, 11.0701, -10.3081], [4.1352, 4.3041, -4.678], [4.1351, 5.9022, -6.5348], [4.1351, 4.2684, -0.9348], [4.1351, 5.8963, -2.8079], [4.1351, 14.5001, -8.4363], [4.135, 16.1162, -10.3081], [6.1816, 9.4324, -4.7327], [6.2146, 11.1022, -6.5347], [6.1585, 9.4192, -0.9645], [6.1769, 11.0134, -2.8396], [6.1585, 19.6509, -8.4065], [14.4331, 11.0408, -10.3081], [0.0, 4.2901, -4.6855], [8.2369, 16.1336, -6.5347], [0.0059, 4.3195, -0.9297], [0.0332, 5.902, -2.8363], [0.0, 14.5218, -4.6855], [8.3034, 5.902, -6.5347], [-0.0059, 14.5513, -0.9297], [-0.0333, 16.1337, -2.8363], [10.3587, 9.4323, -4.6383], [10.3636, 11.0134, -6.5314], [-6.4201, 9.5184, -1.0944], [2.0557, 0.8705, -2.8364], [-2.0887, 9.4324, -4.6383], [-2.0934, 11.0134, -6.5314], [-2.0025, 6.4794, -1.0513], [-2.0667, 13.9164, -2.8069], [6.2677, 6.4794, -8.3198], [6.207, 13.8766, -10.3081], [8.3478, 11.6942, -8.4023], [8.1444, 19.0506, -10.3081], [-0.0776, 11.6942, -8.4022], [8.3958, 8.8188, -10.3081], [2.0768, 6.5428, -4.6975], [2.0667, 13.9164, -6.5641], [2.081, 6.5315, -0.9367], [2.0653, 13.8944, -2.8296], [10.3512, 6.5315, -8.4343], [10.3525, 13.9177, -10.3081], [4.1352, 11.6672, -4.7047], [4.135, 19.0086, -6.522], [4.1351, 11.6615, -0.9559], [-4.1352, 8.7868, -2.7312], [12.4053, 11.6615, -8.4151], [5.3348, 8.4413, -10.3082], [2.0024, 6.4793, -8.3196], [10.3336, 3.645, -10.3081], [4.1352, 1.4356, -4.6664], [4.1351, 8.7868, -6.6399], [-4.1351, 11.5471, -0.8506], [4.135, 8.7769, -2.849], [4.1352, 11.5471, -8.5204], [12.4053, 8.7806, -10.3081], [6.1933, 6.5429, -4.6974], [6.2036, 13.9164, -6.5641], [-2.0811, 16.7632, -0.9367], [6.205, 13.8944, -2.8296], [6.1892, 16.7631, -8.4343], [6.188, 3.686, -10.3081], [8.2702, 11.6724, -4.6855], [-0.0805, 8.7791, -6.4894], [-0.0776, 1.4625, -0.9688], [0.0803, 8.7792, -2.8817], [0.0, 11.6724, -4.6855], [8.3505, 8.7792, -6.4893], [0.0776, 11.6942, -0.9688], [8.1898, 8.7792, -2.8816], [2.0768, 16.7745, -4.6736], [2.0653, 3.6626, -6.5415], [2.0024, 16.711, -1.0514], [2.0667, 3.6848, -2.8069], [6.1933, 16.7746, -4.6737], [6.205, 3.6627, -6.5415], [2.9348, -1.7907, 0.9371]]}}}, "along b": {"the hops in one period of r²SCAN's route, each in some orientation and sense": [6, 3, 4], "limiting hop": {"r²SCAN": 6, "PBEsol": 6, "RPBE": 6}, "migration barrier, eV": {"r²SCAN": 1.73, "PBEsol": 1.72, "RPBE": 1.86, "spread": "0.14 eV, or 8% of their mean size"}, "form 1 isn't on this route, whose barrier from its own lowest form is, in eV": {"r²SCAN": 1.62, "PBEsol": 1.67, "RPBE": 1.58}, "each method's limiting saddle over the plain Lu interstitial, eV": {"r²SCAN": 1.62, "PBEsol": 1.67, "RPBE": 1.3}, "activation energy, with its formation, eV": {"r²SCAN": 8.4, "PBEsol": 8.1, "RPBE": 8.01, "spread": "0.38 eV, or 5% of their mean size"}, "r²SCAN migration volume": -0.1, "rates": {"r²SCAN unstable mode, i THz": 0.6, "r²SCAN Vineyard prefactor from form 1, in the fixed cell, THz": 9.5, "prefactor with thermal expansion, as used, THz": 9.3, "log10 of the passages over one such saddle each way, per second, over the number of defects in the lowest form": {"100 °C": {"r²SCAN": -10.5, "PBEsol": -10.2, "RPBE": -12.1, "spread": 1.9}, "300 °C": {"r²SCAN": -2.3, "PBEsol": -2.1, "RPBE": -3.4, "spread": 1.3}, "400 °C": {"r²SCAN": 0.0, "PBEsol": 0.1, "RPBE": -1.0, "spread": 1.1}}}, "log10 of the defect's own diffusion coefficient at 300 °C, in cm²/s": {"r²SCAN": -16.9, "PBEsol": -16.7, "RPBE": -18.0}, "limiting saddle, in r²SCAN": {"moving atoms": [{"element": "Lu", "off the straight line": 0.57, "neighbours": {"Si": "2 at 2.48, 2 at 3.02, 2 at 3.03", "Lu": "2 at 2.58"}, "Bader charge": 0.9, "Bader volume": 15.5}, {"element": "Si", "off the straight line": 0.43, "neighbours": {"Si": "1 at 2.45", "Lu": "1 at 2.48, 1 at 2.53, 1 at 2.65, 1 at 2.81, 1 at 2.92, 1 at 3.10"}, "Bader charge": -1.54, "Bader volume": 24.1}, {"element": "Lu", "off the straight line": 0.34, "neighbours": {"Lu": "1 at 2.58, 1 at 3.00", "Si": "1 at 2.66, 1 at 2.68, 1 at 2.90, 1 at 3.00, 1 at 3.17"}, "Bader charge": 0.98, "Bader volume": 17.2}], "structure": {"elements, in order": "Si48Lu49", "positions": [[-1.6508, 11.4566, -3.2617], [6.2145, 9.4751, -8.4646], [6.0977, 11.0037, -10.4444], [8.269, 14.5543, -8.4608], [8.2728, 16.1583, -10.3317], [8.2403, 4.3001, -8.437], [8.2624, 5.8808, -10.3142], [2.0709, 9.4369, -4.7159], [2.1425, 11.0077, -6.6443], [2.0827, 9.4398, -0.9546], [2.0825, 11.0356, -2.8406], [10.4131, 9.4682, -8.3964], [10.3413, 11.0387, -10.3247], [4.133, 14.4652, -4.7465], [4.1425, 16.1416, -6.5801], [4.115, 14.4684, -0.9454], [4.1101, 15.9473, -2.858], [4.1304, 4.3092, -8.4537], [4.1232, 5.8845, -10.3346], [2.0681, 9.3718, -8.4318], [1.9873, 11.023, -10.2108], [4.1231, 4.3595, -4.706], [4.1304, 5.9348, -6.5869], [4.1101, 4.5284, -0.9376], [4.115, 6.0074, -2.8502], [4.1424, 14.5658, -8.4605], [4.1331, 16.2421, -10.2942], [6.219, 9.4327, -4.7046], [6.2185, 11.0475, -6.5733], [6.2414, 9.4448, -0.9648], [6.2414, 11.031, -2.8308], [6.2186, 19.6598, -8.4674], [14.4893, 11.0431, -10.3361], [0.0026, 4.3173, -4.709], [8.269, 16.153, -6.58], [-0.0058, 4.3211, -0.967], [-0.0091, 5.9397, -2.8374], [-0.0078, 14.5948, -4.7265], [8.2403, 5.9438, -6.6038], [-0.0092, 14.5359, -0.9581], [-0.0057, 16.1545, -2.8285], [10.2571, 9.4529, -4.8306], [10.3384, 11.104, -6.6091], [-6.0881, 9.4549, -0.9664], [2.1818, 0.7896, -2.829], [-2.1727, 9.4718, -4.5961], [-2.0558, 11.0004, -6.5759], [-1.6495, 9.0198, -0.5333], [-2.1183, 6.4535, -0.9893], [-2.1183, 14.0228, -2.8062], [6.1879, 6.5595, -8.4623], [6.1982, 13.934, -10.3206], [8.2485, 11.6814, -8.4796], [8.2956, 19.0311, -10.3382], [-0.0326, 11.6622, -8.4206], [8.4948, 8.7111, -10.1151], [2.0532, 6.5795, -4.7133], [2.0806, 13.9259, -6.6114], [2.0453, 6.5981, -0.9518], [2.0452, 13.8775, -2.8436], [10.351, 6.5497, -8.4294], [10.3234, 13.8962, -10.3275], [4.1505, 11.641, -4.711], [4.1599, 19.0219, -6.586], [4.1496, 11.645, -0.9568], [-4.459, 8.3342, -3.2213], [12.435, 11.6783, -8.455], [4.1316, 8.7626, -10.2735], [2.0654, 6.5409, -8.4566], [10.2788, 3.7401, -10.2712], [4.1318, 1.4814, -4.7673], [4.1646, 8.7974, -6.5857], [-4.4577, 12.1415, -0.5749], [4.1496, 8.8308, -2.8388], [4.1598, 11.6854, -8.4549], [12.421, 8.8346, -10.3298], [6.2051, 6.5766, -4.719], [6.2095, 13.9152, -6.5905], [-2.0566, 16.8318, -0.9469], [6.2136, 13.8757, -2.8487], [6.2095, 16.7919, -8.4503], [6.2051, 3.6675, -10.3218], [8.2954, 11.6765, -4.7025], [-0.0216, 8.7943, -6.561], [0.0433, 1.452, -0.9547], [-0.0338, 8.8508, -2.8312], [0.224, 11.7642, -4.9249], [8.2375, 8.8134, -6.6201], [-0.0338, 11.6247, -0.9642], [8.3138, 8.792, -2.8408], [2.0085, 16.7355, -4.7695], [2.0653, 3.703, -6.5842], [2.0682, 16.7584, -0.9604], [2.0683, 3.7173, -2.8349], [6.1982, 16.7732, -4.7201], [6.1879, 3.6844, -6.5782], [-3.3287, 10.2363, -1.8984]]}}}, "along c": {"the hops in one period of r²SCAN's route, each in some orientation and sense": [2], "limiting hop": {"r²SCAN": 2, "PBEsol": 2, "RPBE": 2}, "migration barrier, eV": {"r²SCAN": 1.29, "PBEsol": 1.18, "RPBE": 1.54, "spread": "0.36 eV, or 27% of their mean size"}, "form 1 isn't on this route, whose barrier from its own lowest form is, in eV": {"r²SCAN": 1.18, "PBEsol": 1.13, "RPBE": 0.99}, "activation energy, with its formation, eV": {"r²SCAN": 7.96, "PBEsol": 7.56, "RPBE": 7.7, "spread": "0.39 eV, or 5% of their mean size"}, "r²SCAN migration volume": -6.5, "rates": {"r²SCAN unstable mode, i THz": 1.9, "r²SCAN Vineyard prefactor from form 1, in the fixed cell, THz": 1.8, "prefactor with thermal expansion, as used, THz": 0.4, "log10 of the passages over one such saddle each way, per second, over the number of defects in the lowest form": {"100 °C": {"r²SCAN": -5.9, "PBEsol": -4.3, "RPBE": -9.2, "spread": 4.9}, "300 °C": {"r²SCAN": 0.2, "PBEsol": 1.2, "RPBE": -2.0, "spread": 3.2}, "400 °C": {"r²SCAN": 1.9, "PBEsol": 2.8, "RPBE": 0.1, "spread": 2.7}}}, "log10 of the defect's own diffusion coefficient at 300 °C, in cm²/s": {"r²SCAN": -14.9, "PBEsol": -13.9, "RPBE": -17.0}, "limiting saddle, in r²SCAN": {"moving atoms": [{"element": "Lu", "off the straight line": 0.12, "neighbours": {"Lu": "1 at 2.41, 1 at 2.80, 2 at 3.00", "Si": "2 at 2.59, 1 at 2.89"}, "Bader charge": 0.69, "Bader volume": 17.0}, {"element": "Lu", "off the straight line": 0.12, "neighbours": {"Lu": "1 at 2.41, 1 at 2.80, 2 at 3.00", "Si": "2 at 2.59, 1 at 2.89"}, "Bader charge": 0.7, "Bader volume": 16.9}], "structure": {"elements, in order": "Si48Lu49", "positions": [[-2.0676, 9.3611, -0.897], [-2.0676, 11.0084, -2.7953], [6.2027, 9.5394, -8.4339], [6.2026, 11.0756, -10.32], [8.2816, 14.5827, -8.4339], [8.2727, 16.1678, -10.3072], [8.2216, 4.4219, -8.4339], [8.4202, 5.8453, -10.4433], [2.0424, 9.4277, -4.6723], [2.0351, 11.065, -6.5522], [2.0927, 9.4277, -0.9504], [2.0675, 11.0183, -2.8114], [10.3831, 9.4749, -8.4339], [10.3702, 11.065, -10.3156], [4.1243, 14.5254, -4.7169], [4.1326, 16.1678, -6.5606], [4.12, 14.4803, -1.0088], [4.1046, 16.1144, -2.8427], [4.1837, 4.4219, -8.434], [3.985, 5.8452, -10.4435], [2.0222, 9.4749, -8.4339], [2.0351, 11.065, -10.3156], [4.12, 4.2488, -4.6139], [3.9851, 5.8453, -6.4246], [4.1243, 4.2938, -0.9057], [4.1045, 5.8828, -2.7799], [4.1237, 14.5827, -8.4339], [4.1326, 16.1678, -10.3072], [6.2027, 9.3611, -4.7257], [6.2027, 11.0755, -6.5478], [6.2027, 9.4305, -0.9342], [6.2027, 11.0084, -2.8274], [6.2027, 19.6905, -8.4339], [14.4729, 11.0633, -10.316], [0.0108, 4.2938, -4.717], [8.2727, 16.1679, -6.5606], [0.0151, 4.2487, -1.0088], [0.0305, 5.8828, -2.8428], [0.015, 14.4803, -4.6138], [8.4203, 5.8452, -6.4244], [0.0107, 14.5254, -0.9057], [0.0304, 16.1144, -2.7799], [10.3629, 9.4277, -4.6723], [10.3702, 11.065, -6.5522], [-6.2279, 9.4277, -0.9504], [2.0675, 0.7866, -2.8113], [-2.0676, 9.4305, -4.6885], [-2.0676, 11.0633, -6.5519], [-2.0676, 6.4809, -1.1574], [-2.0676, 13.8744, -2.7514], [6.2028, 6.9155, -7.2314], [6.2026, 13.9301, -10.2933], [8.2912, 11.7143, -8.4339], [8.2621, 19.0442, -10.306], [-0.0248, 11.7267, -8.4339], [8.3572, 8.8933, -10.3113], [2.028, 6.5563, -4.6426], [2.0637, 13.9207, -6.5647], [2.1071, 6.5563, -0.9801], [2.0675, 13.87, -2.8113], [10.3316, 6.5957, -8.4339], [10.3415, 13.9207, -10.3031], [4.1308, 11.6516, -4.6869], [4.1431, 19.0442, -6.5618], [4.1428, 11.6543, -0.9607], [-4.126, 8.783, -2.8071], [12.4301, 11.7267, -8.4339], [6.2025, 6.9155, -9.6364], [2.0737, 6.5957, -8.4339], [10.334, 3.689, -10.3031], [4.1428, 1.4228, -4.662], [4.0481, 8.8933, -6.5565], [-4.1395, 11.6516, -0.9358], [4.1443, 8.783, -2.8155], [4.1141, 11.7143, -8.4339], [12.4134, 8.8125, -10.306], [6.2026, 6.4809, -4.4653], [6.2027, 13.9301, -6.5745], [-2.0676, 16.7744, -0.9316], [6.2027, 13.8745, -2.8712], [6.2026, 16.8098, -8.4339], [6.2026, 3.7184, -10.3483], [8.2745, 11.6516, -4.6869], [-0.0081, 8.8126, -6.5618], [-0.0078, 1.4227, -0.9607], [-0.0092, 8.783, -2.8071], [-0.0078, 11.6544, -4.662], [8.3573, 8.8934, -6.5565], [0.0042, 11.6516, -0.9358], [8.261, 8.783, -2.8155], [2.1071, 16.788, -4.6425], [2.0713, 3.689, -6.5648], [2.0279, 16.7879, -0.9801], [2.0675, 3.6383, -2.8113], [6.2026, 16.7744, -4.691], [6.2026, 3.7184, -6.5195], [4.048, -1.3383, 0.9338]]}}}}, "for reference, copper's vacancy, calculated alike": {"migration barrier, eV": {"r²SCAN": 0.81, "PBEsol": 0.82, "RPBE": 0.69}, "activation energy, with its formation, eV": {"r²SCAN": 1.96, "PBEsol": 2.07, "RPBE": 1.68}}, "run_times": ["r²SCAN relaxation of the crystal, and its stresses in each functional, in our DFT code (4 atoms): 109 s on 16 vCPUs (AMD EPYC).", "r²SCAN relaxation in our DFT code, 2 runs (96 to 97 atoms): 16 to 84 s each on 16 vCPUs (AMD EPYC).", "r²SCAN single point, with a search for lower electronic states, in our DFT code (96 atoms): 288 s on 16 vCPUs (AMD EPYC).", "PBEsol single point, with a search for lower electronic states, in our DFT code (96 atoms): 159 s on 16 vCPUs (AMD EPYC).", "RPBE single point, with a search for lower electronic states, in our DFT code (96 atoms): 183 s on 16 vCPUs (AMD EPYC).", "r²SCAN vibrations in our DFT code, 5 runs (96 to 97 atoms): 13 to 345 s each on one H200.", "search for forms and paths on a learned potential (97 atoms): 4,367 s on 16 vCPUs (AMD EPYC).", "r²SCAN single points on proposed structures in our DFT code, 4 runs (97 atoms): 165 to 317 s each on 16 vCPUs (AMD EPYC).", "r²SCAN relaxation in our DFT code, 4 runs (97 atoms): 9 to 12 s each on one H200.", "r²SCAN climbing-image elastic band in our DFT code, 6 runs (97 atoms): 23 to 49 s each on one H200.", "r²SCAN single point, with a search for lower electronic states, in our DFT code, 9 runs (97 atoms): 15 to 25 s each on one H200.", "PBEsol single point, with a search for lower electronic states, in our DFT code, 9 runs (97 atoms): 11 to 21 s each on one H200.", "RPBE single point, with a search for lower electronic states, in our DFT code, 9 runs (97 atoms): 12 to 18 s each on one H200.", "r²SCAN vibrations, for some of the atoms, in our DFT code, 4 runs (97 atoms): 113 to 132 s each on one H100."]}